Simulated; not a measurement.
{"series": "Ag clusters on Ru(0001)", "what_changes": "the number of atoms", "about": "These values are gathered from the members' own records, and the series may have further members that aren't given here. A pair of members is compared in the methods that have both. The methods disagree on it if two put it in opposite orders, each by more than any stated margin, and it's otherwise too close to tell if one is within that margin. Signs are counted likewise. A percentage is null where the mean size is within the margin. Agreement between methods doesn't show that they're right.", "quantities": [{"quantity": "binding of the last atom, against a lone adatom, in eV", "methods_and_checks": ["Slab DFT in our DFT code, on the lowest flat and heaped clusters that a search with learned potentials and DFT found. Each semilocal method relaxed those, and any hybrid's or VASP's values are single points. A positive binding is a gain. One that breaks or much stretches a bond of the slab counts as reacted, and is used only where no other was found, or where most clusters react. A cluster is heaped if an atom sits on top of others, or stands over 1.2 Å above one and clearly further from the slab, so an upright one counts. Any other is called flat, and can be tilted, puckered or even three-dimensional. Either may be a saddle. This method missed our own marks against measurements. In r²SCAN+rVV10, dimers' binding on metals had a median error of 47% (0.09 eV; always guessing the measured median gives 34%), too strong in 6 of 14, with the right sign in 10 of 11 changes over 0.1 eV. Lone atoms' binding, nearly all on metals, had a median error of 26% (0.53 eV; always guessing the measured median gives 15%), too strong in 21 of 26, with the right sign in 48 of 62 changes over 0.1 eV. Whether the flat cluster of six is the lower gave the observed wetting in 50 of 59 pairs, and wrongly said 'wets' in 9 and 'does not wet' in 0, while guessing that metals alone are wetted gets 50. No nitride, silica or passivated face was among these. The search can miss a form's lowest cluster, and the slab, its mesh or a sheet's cell can be too small. A search of twice the effort from another seed, on 25 random pairs whose surface mostly stays intact, ended over 0.1 eV lower for 8 of 129 structures and as much higher for 1 (by at most 1.2 eV, or 11% of that one's binding against free atoms). It found 6 forms that the first hadn't, and missed 3. With a denser mesh (and a metal one layer thicker) or a wider sheet, the binding per atom of 12 clusters of four against free atoms moved by at most 0.09 eV (2%). Heaped less flat moved by at most 0.11 eV (10% of its mean size), but for one case whose new search missed the lowest heap, by 2.0 eV."], "members": [{"member": "2 atoms", "note": "Its own record lists doubts.", "r²SCAN+rVV10": 0.12, "RPBE": 0.03, "PBEsol": 0.12}, {"member": "3 atoms", "note": "Its own record lists doubts.", "r²SCAN+rVV10": 0.24, "RPBE": 0.06, "PBEsol": 0.24}, {"member": "4 atoms", "note": "Its own record lists doubts.", "r²SCAN+rVV10": 0.22, "RPBE": 0.05, "PBEsol": 0.22}, {"member": "5 atoms", "note": "Its own record lists doubts.", "r²SCAN+rVV10": 0.29, "RPBE": 0.09, "PBEsol": 0.28}, {"member": "6 atoms", "note": "Its own record lists doubts.", "r²SCAN+rVV10": 0.31, "RPBE": 0.1, "PBEsol": 0.3}], "agreement": {"margin": 0.05, "all methods": {"on_each_member's_sign": {"agree": 3, "disagree": 0, "too_close_to_tell": 2}, "on_each_pair's_order": {"agree": 2, "disagree": 0, "too_close_to_tell": 8}}, "RPBE against r²SCAN+rVV10": {"on_each_member's_sign": {"agree": 3, "disagree": 0, "too_close_to_tell": 2}, "on_each_pair's_order": {"agree": 2, "disagree": 0, "too_close_to_tell": 8}, "mean_difference": -0.17, "mean_absolute_difference_as_percent_of_the_mean_size": 72.0, "mean_absolute_difference_in_changes_between_members_as_percent_of_their_mean_size": 60.0}, "PBEsol against r²SCAN+rVV10": {"on_each_member's_sign": {"agree": 5, "disagree": 0}, "on_each_pair's_order": {"agree": 7, "disagree": 0, "too_close_to_tell": 3}, "mean_difference": -0.004, "mean_absolute_difference_as_percent_of_the_mean_size": 1.7, "mean_absolute_difference_in_changes_between_members_as_percent_of_their_mean_size": 6.7}}}, {"quantity": "energy per atom over the bulk metal, in eV", "methods_and_checks": ["Slab DFT in our DFT code, on the lowest flat and heaped clusters that a search with learned potentials and DFT found. Each semilocal method relaxed those, and any hybrid's or VASP's values are single points. A positive binding is a gain. One that breaks or much stretches a bond of the slab counts as reacted, and is used only where no other was found, or where most clusters react. A cluster is heaped if an atom sits on top of others, or stands over 1.2 Å above one and clearly further from the slab, so an upright one counts. Any other is called flat, and can be tilted, puckered or even three-dimensional. Either may be a saddle. This method missed our own marks against measurements. In r²SCAN+rVV10, dimers' binding on metals had a median error of 47% (0.09 eV; always guessing the measured median gives 34%), too strong in 6 of 14, with the right sign in 10 of 11 changes over 0.1 eV. Lone atoms' binding, nearly all on metals, had a median error of 26% (0.53 eV; always guessing the measured median gives 15%), too strong in 21 of 26, with the right sign in 48 of 62 changes over 0.1 eV. Whether the flat cluster of six is the lower gave the observed wetting in 50 of 59 pairs, and wrongly said 'wets' in 9 and 'does not wet' in 0, while guessing that metals alone are wetted gets 50. No nitride, silica or passivated face was among these. The search can miss a form's lowest cluster, and the slab, its mesh or a sheet's cell can be too small. A search of twice the effort from another seed, on 25 random pairs whose surface mostly stays intact, ended over 0.1 eV lower for 8 of 129 structures and as much higher for 1 (by at most 1.2 eV, or 11% of that one's binding against free atoms). It found 6 forms that the first hadn't, and missed 3. With a denser mesh (and a metal one layer thicker) or a wider sheet, the binding per atom of 12 clusters of four against free atoms moved by at most 0.09 eV (2%). Heaped less flat moved by at most 0.11 eV (10% of its mean size), but for one case whose new search missed the lowest heap, by 2.0 eV."], "members": [{"member": "2 atoms", "note": "Its own record lists doubts.", "r²SCAN+rVV10": 0.1, "RPBE": -0.14, "PBEsol": 0.07}, {"member": "3 atoms", "note": "Its own record lists doubts.", "r²SCAN+rVV10": 0.04, "RPBE": -0.16, "PBEsol": 0.01}, {"member": "4 atoms", "note": "Its own record lists doubts.", "r²SCAN+rVV10": 0.02, "RPBE": -0.16, "PBEsol": -0.01}, {"member": "5 atoms", "note": "Its own record lists doubts.", "r²SCAN+rVV10": -0.01, "RPBE": -0.17, "PBEsol": -0.04}, {"member": "6 atoms", "note": "Its own record lists doubts.", "r²SCAN+rVV10": -0.04, "RPBE": -0.18, "PBEsol": -0.06}], "agreement": {"margin": 0.04, "all methods": {"on_each_member's_sign": {"agree": 0, "disagree": 1, "too_close_to_tell": 4}, "on_each_pair's_order": {"agree": 0, "disagree": 0, "too_close_to_tell": 10}}, "RPBE against r²SCAN+rVV10": {"on_each_member's_sign": {"agree": 0, "disagree": 1, "too_close_to_tell": 4}, "on_each_pair's_order": {"agree": 0, "disagree": 0, "too_close_to_tell": 10}, "mean_difference": -0.184, "mean_absolute_difference_as_percent_of_the_mean_size": 438.1, "mean_absolute_difference_in_changes_between_members_as_percent_of_their_mean_size": 72.7}, "PBEsol against r²SCAN+rVV10": {"on_each_member's_sign": {"agree": 1, "disagree": 0, "too_close_to_tell": 4}, "on_each_pair's_order": {"agree": 7, "disagree": 0, "too_close_to_tell": 3}, "mean_difference": -0.028, "mean_absolute_difference_as_percent_of_the_mean_size": 66.7, "mean_absolute_difference_in_changes_between_members_as_percent_of_their_mean_size": 6.1}}}, {"quantity": "heaped less flat, for the whole cluster (positive if flat is lower), in eV", "methods_and_checks": ["Slab DFT in our DFT code, on the lowest flat and heaped clusters that a search with learned potentials and DFT found. Each semilocal method relaxed those, and any hybrid's or VASP's values are single points. A positive binding is a gain. One that breaks or much stretches a bond of the slab counts as reacted, and is used only where no other was found, or where most clusters react. A cluster is heaped if an atom sits on top of others, or stands over 1.2 Å above one and clearly further from the slab, so an upright one counts. Any other is called flat, and can be tilted, puckered or even three-dimensional. Either may be a saddle. This method missed our own marks against measurements. In r²SCAN+rVV10, dimers' binding on metals had a median error of 47% (0.09 eV; always guessing the measured median gives 34%), too strong in 6 of 14, with the right sign in 10 of 11 changes over 0.1 eV. Lone atoms' binding, nearly all on metals, had a median error of 26% (0.53 eV; always guessing the measured median gives 15%), too strong in 21 of 26, with the right sign in 48 of 62 changes over 0.1 eV. Whether the flat cluster of six is the lower gave the observed wetting in 50 of 59 pairs, and wrongly said 'wets' in 9 and 'does not wet' in 0, while guessing that metals alone are wetted gets 50. No nitride, silica or passivated face was among these. The search can miss a form's lowest cluster, and the slab, its mesh or a sheet's cell can be too small. A search of twice the effort from another seed, on 25 random pairs whose surface mostly stays intact, ended over 0.1 eV lower for 8 of 129 structures and as much higher for 1 (by at most 1.2 eV, or 11% of that one's binding against free atoms). It found 6 forms that the first hadn't, and missed 3. With a denser mesh (and a metal one layer thicker) or a wider sheet, the binding per atom of 12 clusters of four against free atoms moved by at most 0.09 eV (2%). Heaped less flat moved by at most 0.11 eV (10% of its mean size), but for one case whose new search missed the lowest heap, by 2.0 eV."], "members": [{"member": "3 atoms", "note": "Its own record lists doubts.", "r²SCAN+rVV10": 1.46, "RPBE": 0.97, "PBEsol": 1.4}, {"member": "4 atoms", "note": "Its own record lists doubts.", "r²SCAN+rVV10": 0.95, "RPBE": 0.59, "PBEsol": 0.88}, {"member": "5 atoms", "note": "Its own record lists doubts.", "r²SCAN+rVV10": 0.73, "RPBE": 0.49, "PBEsol": 0.7}, {"member": "6 atoms", "note": "Its own record lists doubts.", "r²SCAN+rVV10": 0.69, "RPBE": 0.53, "PBEsol": 0.7}], "agreement": {"margin": 0.05, "all methods": {"on_each_member's_sign": {"agree": 4, "disagree": 0}, "on_each_pair's_order": {"agree": 5, "disagree": 0, "too_close_to_tell": 1}}, "RPBE against r²SCAN+rVV10": {"on_each_member's_sign": {"agree": 4, "disagree": 0}, "on_each_pair's_order": {"agree": 5, "disagree": 0, "too_close_to_tell": 1}, "mean_difference": -0.312, "mean_absolute_difference_as_percent_of_the_mean_size": 32.6, "mean_absolute_difference_in_changes_between_members_as_percent_of_their_mean_size": 43.9}, "PBEsol against r²SCAN+rVV10": {"on_each_member's_sign": {"agree": 4, "disagree": 0}, "on_each_pair's_order": {"agree": 5, "disagree": 0, "too_close_to_tell": 1}, "mean_difference": -0.0375, "mean_absolute_difference_as_percent_of_the_mean_size": 4.4, "mean_absolute_difference_in_changes_between_members_as_percent_of_their_mean_size": 10.7}}}]}